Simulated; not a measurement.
{"formula": "Rb2WF8", "space_group": "Imm2", "property": "effective masses", "method": {"name": "r²SCAN without spin–orbit coupling or phonons, as the bare bands' conductivity masses, averaged over each edge's carriers at 300 K", "program": "The DFT code and BoltzTraP2 26.3.1"}, "notes": ["A carrier's mass is the harmonic mean over directions.", "The distance to the next band is the least at one k-point, among the states within 0.1 eV of the edge.", "A density-of-states mass gives the effective density of states at 300 K, and can lie under the conductivity mass where a band isn't parabolic.", "Spin–orbit coupling on its heavy atoms can change the masses markedly.", "Values are capped at 50 mₑ. A heavier mass is only rough, and the interpolation's noise can make it far too light.", "Coordinates of k are in the reciprocal axes of the conventional cell.", "The remaining notes are on the crystal's structure and ground state.", "The gap of a halide in r²SCAN is typically 25 to 35% too narrow, by our tests."], "caution": "Some of these results are doubtful; see the notes after them.", "structure": {"cell": {"a": 6.123, "b": 11.796, "c": 4.984}, "sites": [["Rb", "4d", 0, 0.3067, 0], ["W", "2a", 0, 0, 0.314], ["F", "4c", 0.2394, 0, 0.5575], ["F", "4d", 0, 0.1519, 0.5006], ["F", "8e", 0.1947, 0.0965, 1.1105]], "relaxed_in": "r²SCAN", "starting_structure": "a guess, made by putting other elements into another crystal's structure, and relaxing or resizing it with learned potentials"}, "values": {"electron_mass_mₑ": 19, "electron_masses_by_direction_mₑ": {"along c": 8.7, "along a": 23, "along b": "over 50"}, "electron_density_of_states_mass_mₑ": 16, "effective_density_of_conduction_states_at_300_K_per_cm3": 1.5e+21, "conduction_bottom_at": "zone-boundary point k = (0, 1, 0)", "distance_to_the_next_conduction_band_eV": 2.08, "hole_mass_mₑ": 45, "hole_masses_by_direction_mₑ": {"along c": 27, "along b": 46, "along a": "over 50"}, "hole_density_of_states_mass_mₑ": 18, "effective_density_of_valence_states_at_300_K_per_cm3": 2e+21, "valence_top_at": "Γ", "distance_to_the_next_valence_band_eV": 0.06}, "ground_state": {"method": "r²SCAN", "program": "dft", "energy_above_hull_meV_per_atom": 0, "magnetic_order": "none"}, "notes_on_the_results": {"notes": ["The conduction band comes within 0.02 eV of its bottom at Γ too.", "Electrons, whose edge lies at the zone-boundary point k = (0, 1, 0): 8.71 mₑ along c, 23.4 along a and 1300 along b, with a harmonic mean of 19.0. Their band comes within 0.02 eV of that edge at Γ, where the gap counts as direct. Their density-of-states mass, with all bands and valleys, is 15.5 mₑ. At the edge's own wavevector, the next band lies 2.29 eV higher. Among the states within 0.1 eV of the edge, that vertical distance falls to about 2.08 eV.", "Holes, whose edge lies at Γ: 27.2 mₑ along c, 45.9 along b and 120 along a, with a harmonic mean of 44.7. Their density-of-states mass, with all bands and valleys, is 18.4 mₑ. At the edge's own wavevector, the next band lies 0.16 eV lower. Among the states within 0.1 eV of the edge, that vertical distance falls to about 0.06 eV.", "The remaining notes are on the crystal's structure and ground state.", "The crystal's relaxation moved far from the starting structure."], "on_the_method": {"known_error": "We have no test on bands as narrow as its electrons' and holes', whose masses depend strongly on the functional, and whose real carriers often hop as small polarons."}}, "run_times": {"this_property": ["r²SCAN single point with band energies, 2 runs (11 atoms, 48 k-points): 22 s (bands at 65 k-points) and 27 s (bands at 80 k-points) on 4 vCPUs (Intel Xeon).", "r²SCAN single point with band energies, 2 runs (11 atoms, 48 k-points, bands at 320 k-points): 34 to 50 s each on 16 vCPUs (Intel Xeon).", "BoltzTraP2, band interpolation and Boltzmann transport (11 atoms, 4 bands, 109 irreducible k-points): 4 s on 4 vCPUs (AMD EPYC).", "Together these used 26 vCPU-minutes."]}}